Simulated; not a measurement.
{"formula": "Fr2Li3Br5", "space_group": "C2/m", "property": "effective masses", "method": {"name": "r²SCAN+rVV10 without spin–orbit coupling or phonons, as the bare bands' conductivity masses, averaged over each edge's carriers at 300 K", "program": "The DFT code and BoltzTraP2 26.3.1", "known_error": "In our tests against HSE06 with spin–orbit coupling, r²SCAN's mean masses were 8% off for the electrons of 12 semiconductors and 13% off for the holes of nine, which were mostly too light."}, "notes": ["A carrier's mass is the harmonic mean over directions.", "The distance to the next band is the least at one k-point, among the states within 0.1 eV of the edge.", "Spin–orbit coupling on its heavy atoms can change the masses markedly.", "The remaining notes are on the crystal's structure and ground state.", "Nearly all the compounds of Fr from which the hull is built are copies of like elements' compounds, so a missing competing phase is likelier than usual.", "The gap of a halide in r²SCAN+rVV10 is typically 25 to 35% too narrow, by our tests.", "With spin–orbit coupling a gap in r²SCAN+rVV10 is usually too narrow, so it needn't be nearer the real one than the gap without."], "structure": {"cell": {"a": 15.972, "b": 4.316, "c": 10.03, "beta": 114.79}, "sites": [["Fr", "4i", 0.189, 0, 0.7256], ["Li", "2a", 0, 0, 0], ["Li", "4i", 0.4539, 0, 0.7077], ["Br", "2d", 0, 0.5, 0.5], ["Br", "4i", 0.1294, 0, 0.3001], ["Br", "4i", 0.4036, 0, 0.0607]], "relaxed_in": "r²SCAN+rVV10", "starting_structure": "a guess, made by putting other elements into another crystal's structure, with its cell estimated from like compounds, by learned potentials and a fit to DFT's volumes"}, "values": {"electron_mass_mₑ": 0.35, "electron_masses_by_direction_mₑ": {"along b": 0.32, "along a": 0.36, "normal to the ab plane": 0.38}, "electron_density_of_states_mass_mₑ": 0.35, "effective_density_of_conduction_states_at_300_K_per_cm3": 5.1e+18, "conduction_bottom_at": "Γ", "distance_to_the_next_conduction_band_eV": 1.16, "hole_mass_mₑ": 2.0, "hole_masses_by_direction_mₑ": {"along c": 0.83, "along b": 5.4, "normal to the bc plane": 7.0}, "hole_density_of_states_mass_mₑ": 2.6, "effective_density_of_valence_states_at_300_K_per_cm3": 1e+20, "valence_top_at": "Γ", "distance_to_the_next_valence_band_eV": 0.11}, "ground_state": {"method": "r²SCAN+rVV10", "program": "dft", "energy_above_hull_meV_per_atom": 12, "magnetic_order": "none"}, "run_times": {"this_property": ["r²SCAN+rVV10 single point with band energies, 6 runs (10 atoms, 36 k-points): from 12 s (bands at 320 k-points) to 36 s (bands at 241 k-points) on 16 vCPUs, summing to 2.4 min.", "BoltzTraP2, band interpolation and Boltzmann transport (10 atoms, 7 bands, 590 irreducible k-points): 33 s on 4 vCPUs (AMD EPYC).", "Together these used 40 vCPU-minutes."]}}